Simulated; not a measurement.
{"series": "Pairs of Hf on a site of Si with a defect on a site of Si in β-Si3N4, at the charge -2", "what_changes": "the partner", "about": "These values are gathered from the members' own records, and the series may have further members that aren't given here. A pair of members is compared in the methods that have both. The methods disagree on it if two put it in opposite orders, each by more than any stated margin, and it's otherwise too close to tell if one is within that margin. Signs are counted likewise. A percentage is null where the mean size is within the margin. Agreement between methods doesn't show that they're right.", "quantities": [{"quantity": "the relaxation volume with the Fermi level tied to the valence band's edge, in Å³", "methods_and_checks": ["Plane-wave PAW DFT, from supercells' stresses, with each method on its own lattice. Against measurements, and as a share of their mean size, HSE06 missed the volumes of 12 dopants in Si, Ge, GaAs and diamond by 20% on average, the pressure shifts of 16 levels in Si, Ge, GaAs and InP by 19%, and the traceless dipoles of 6 defects in Si and diamond by 26%, with every clear sign right. Most of those levels' shifts are largely the band's own. No other host was checked, and so no oxide or nitride."], "members": [{"member": "Ge on a site of Si", "HSE06": 16.4, "DD-r²SCAN": 16.2, "r²SCAN": 16.5}, {"member": "Hf on a site of Si", "HSE06": 24.0, "DD-r²SCAN": 24.1, "r²SCAN": 24.4}, {"member": "Mg on a site of Si", "HSE06": 20.9, "DD-r²SCAN": 20.7, "r²SCAN": 21.1}], "agreement": {"margin": 0.7, "all methods": {"on_each_member's_sign": {"agree": 3, "disagree": 0}, "on_each_pair's_order": {"agree": 3, "disagree": 0}}, "DD-r²SCAN against HSE06": {"on_each_member's_sign": {"agree": 3, "disagree": 0}, "on_each_pair's_order": {"agree": 3, "disagree": 0}, "mean_difference": -0.1, "mean_absolute_difference_as_percent_of_the_mean_size": 0.8, "mean_absolute_difference_in_changes_between_members_as_percent_of_their_mean_size": 3.9}, "r²SCAN against HSE06": {"on_each_member's_sign": {"agree": 3, "disagree": 0}, "on_each_pair's_order": {"agree": 3, "disagree": 0}, "mean_difference": 0.233, "mean_absolute_difference_as_percent_of_the_mean_size": 1.1, "mean_absolute_difference_in_changes_between_members_as_percent_of_their_mean_size": 3.9}}}]}